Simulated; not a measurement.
{"formula": "MgNb2O4", "space_group": "Pbcm", "property": "quasiparticle band gap", "method": {"name": "G₀W₀ from r²SCAN, without phonons or spin–orbit coupling, but for the values that name the coupling", "program": "dft", "known_error": "In our tests on 47 oxides of early transition metals, G₀W₀ from r²SCAN was nearly always too wide: by 0.3 eV on average against ten band gaps, and by 1.2 against 37 edges of absorption. With Ti, V or Cr that is probably partly because our basis is incomplete."}, "notes": ["For the gap with spin–orbit coupling, each band edge is moved as the coupling moves it in r²SCAN.", "The DFT code gives the quasiparticle levels, and our own scripts extrapolate them in plane waves and k-points and interpolate them onto a denser mesh of k-points.", "Coordinates of k are in the reciprocal axes of the conventional cell.", "The remaining notes are on the crystal's structure and ground state.", "The crystal lies 37 meV per atom above another structure of this formula, one from our own calculations in space group Pnnm."], "values": {"band_gap_eV": 2.1, "gap_type": "indirect", "valence_top_at": "Γ", "conduction_bottom_at": "near k = (0, 0, 0.4)", "least_direct_gap_eV": 2.42, "least_direct_gap_at": "Γ", "numerical_error_eV": 0.06, "quasiparticle_weight_at_valence_top": 0.76, "quasiparticle_weight_at_conduction_bottom": 0.77, "gap_between_the_same_states_in_r²SCAN_eV": 1.49, "gap_between_the_same_states_with_bare_exchange_eV": 7.2, "band_gap_with_spin_orbit_eV": 2.09, "least_direct_gap_with_spin_orbit_eV": 2.37}, "structure": {"cell": {"a": 4.997, "b": 11.007, "c": 5.773}, "sites": [["Mg", "4d", 0.1876, 0.0034, 0.25], ["Nb", "4c", 0.344, 0.25, 0], ["Nb", "4d", 0.1603, 0.7443, 0.25], ["O", "4d", 0.477, 0.866, 0.25], ["O", "4d", 0.4948, 0.1298, 0.25], ["O", "8e", 0.0082, 0.1267, 0.5032]], "relaxed_in": "r²SCAN", "starting_structure": "a guess, made by putting other elements into another crystal's structure, and relaxing or resizing it with learned potentials"}, "ground_state": {"method": "r²SCAN", "program": "dft", "energy_above_hull_meV_per_atom": 37, "band_gap_eV": 1.49, "magnetic_order": "none"}, "notes_on_the_results": {"notes": ["On 32 k-points, with the screening and the empty bands cut off at 100 eV, G₀W₀'s gap is an unconverged 1.94 eV. Extrapolating the mesh, from 18 and 32 points, changes that by +0.01 eV. Extrapolating the basis, by runs with harder PAW files and cutoffs of up to 260 eV on a coarser mesh, and by a remainder that is fitted to higher cutoffs in small cells, changes it by +0.15 eV. An edge lies between the mesh's points, where the correction is interpolated. The numerical error is about ±0.06 eV, mostly from the basis.", "Spin–orbit coupling changes r²SCAN's gap by under 0.02 eV."]}, "run_times": {"this_property": ["G₀W₀@r²SCAN quasiparticle energies with their ground state, 3 runs (28 atoms): from 27 s (18 k-points, 841 bands, 100 eV screening cutoff) to 65 s (2 k-points, 3,143 bands, 260 eV screening cutoff) on 16 vCPUs (AMD EPYC), summing to 2.4 min.", "G₀W₀@r²SCAN quasiparticle energies with their ground state, 3 runs (28 atoms, 2 k-points): from 14 s (841 bands, 100 eV screening cutoff) to 70 s (1,648 bands, 165 eV screening cutoff) on 4 vCPUs (AMD EPYC), summing to 2.0 min.", "r²SCAN single point with band energies, 2 runs (28 atoms, 36 k-points): 16 s (bands at 2 k-points) and 20 s (bands at 12 k-points) on 4 vCPUs (AMD EPYC).", "r²SCAN+SOC single point with band energies (28 atoms, 36 k-points, with a search for the band edges over many further k-points): 18 s on 16 vCPUs (AMD EPYC).", "Together these used 53 vCPU-minutes."]}}